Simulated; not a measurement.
{"material": "F-43m BeTe(110) on R3c BiFeO₃(11-20)", "family": "junctions of semiconductors and insulators", "design": {"substrate": "BiFeO3", "film": "BeTe", "fit": 1}, "method": "One abrupt interface between two stoichiometric slabs in vacuum, at 0 K, with the film strained to the substrate. Indices are on the axes of each space group's standard setting. Each crystal was relaxed beforehand in r²SCAN+rVV10 in VASP. The learned potential PET-MAD ranked its faces and endings, and with D3 chose the arrangement, and but for magnetic metals and some other magnets set the film's thinning and inner displacements and each slab's far face, which DFT holds as they are. r²SCAN+rVV10 in our DFT code (PAW, 480 eV, dipole correction) relaxed up to 6 Å on each side of the interface, and the same atoms of each slab alone, for up to three pairs of endings. The values are those of the pair with the highest work of separation less the cost of its two cuts, which is the potential's less what the bare slabs gain in DFT. Band edges are those of the unstrained bulk crystals in HSE06, plus any spin–orbit shift from r²SCAN in VASP, lined up by the atoms' potentials in each slab's middle, and followed to the interface along any field there.", "check_against_measurements": {"summary": "The valence offsets were compared with published measurements on 103 pairs, whatever face was measured, and the conduction offsets on 40, many of them derived from measured gaps. They were 0.91 and 0.93 eV off (root mean square). Half of the valence offsets were within 0.38 eV, but 19 missed by over 1 eV, and the worst by 3.9 eV. Sorted afterwards, those with a face that is said to be made neutral by a partly filled plane, or with a warning of a field, did no better than predicting no change, and those with a gap of over 6 eV were about 1.2 eV off. The work and the dipole are unchecked. About a fifth of the library was added after this comparison: most of its magnets, ordered alloys and semimetals, every crystal of over 24 atoms, and those with Pr, Nd or a noble gas.", "properties": {"valence offset": {"bar": "missed, with a mean error in a change of 0.92 eV, against a bar of 0.35 and 1.76 for predicting no change", "least_change_taken_as_resolved": "0.95 eV"}, "conduction offset": {"bar": "missed, with a mean error in a change of 0.70 eV, against a bar of 0.35 and 1.42 for predicting no change", "least_change_taken_as_resolved": "0.95 eV"}}}, "known_limit": "Our DFT code often warns that a k-mesh, which is shifted off Γ, lacks the crystal's symmetry. For 107 bulk crystals with that warning, the HSE06 gaps were within 0.1 eV of VASP's. Its effect on the slabs is untested.", "warnings": ["HSE06 can miss a magnet's gap by over 1 eV. It makes those of iron(III)'s and chromium(III)'s oxides too wide, and those of manganese(II)'s compounds too narrow.", "Nothing tests how far the two crystals would react in time, or whether this interface could be grown. Other faces, endings or oxygen contents can give very different values."], "caution": "Some of these results are doubtful; see the notes after them.", "substrate": {"formula": "BiFeO3", "space_group": "R3c", "lattice_lengths_A": [5.558, 5.558, 13.717], "face": "(11-20)", "cells_in_the_ending": 1, "outer_planes_before_relaxing": "O, O at 0.4 Å, O at 1.3 Å, Bi₂Fe₂ at 1.7 Å (the cut goes through a plane of O₂, and leaves it partly filled, with O)", "on_the_relaxed_bare_face": "each element's outermost atom lies at a depth of 0.0 Å for O, 0.9 Å for Bi and 1.2 Å for Fe", "space_group_note": "The group is that without the spins. The cell was relaxed in a magnetic order of lower symmetry.", "hse06_gap_eV": 3.38, "r2scan_rvv10_gap_without_spin_orbit_coupling_eV": 1.89, "spin_orbit_coupling_included": false, "bare_ionisation_energy_eV": 7.26, "bare_electron_affinity_eV": 3.88}, "film": {"formula": "BeTe", "space_group": "F-43m", "lattice_lengths_A": [5.645, 5.645, 5.645], "face": "(110)", "cells_in_the_ending": 1, "outer_planes_before_relaxing": "BeTe, BeTe at 2.0 Å", "on_the_relaxed_bare_face": "each element's outermost atom lies at a depth of 0.0 Å for Te and 0.6 Å for Be", "note": "The lattice lengths are the unstrained crystal's, and the bare levels the strained film's.", "hse06_gap_eV": 2.38, "r2scan_rvv10_gap_without_spin_orbit_coupling_eV": 2.3, "spin_orbit_coupling_included": true, "bare_ionisation_energy_eV": 5.38, "bare_electron_affinity_eV": 2.99}, "fit": "2 cells of BeTe(110) on 1 of BiFeO₃(11-20), with [001] along [1-10-1], in 44.0 Å² and 110 atoms; the film is strained by −0.8% and −1.5% in the plane and +0.7% along its normal", "values": {"valence_offset_eV": 2.33, "conduction_offset_eV": 1.34, "work_of_separation_J_per_m2": 1.64, "shortest_distance_across_A": 1.52, "interface_dipole_eV": 0.45, "alignment": "staggered (type II), with the lower conduction edge in BiFeO₃ and the higher valence edge in BeTe"}, "standard_errors": {"work_of_separation_J_per_m2": 0.04, "valence_offset_eV": 0.04, "conduction_offset_eV": 0.04, "interface_dipole_eV": 0.07, "shortest_distance_across_A": 0.01}, "definitions": {"valence_offset_eV": "The film's valence edge less the substrate's.", "conduction_offset_eV": "The film's conduction edge less the substrate's.", "work_of_separation_J_per_m2": "The energy to part the interface into two relaxed slabs, with the film still strained.", "shortest_distance_across_A": "The shortest distance between an atom of the substrate and one of the film.", "interface_dipole_eV": "How far joining raises the film's levels against the substrate's, from where a common vacuum level puts them.", "standard_errors": "Rough allowances for tied endings, a field in a slab, charge in r²SCAN's bands or a semimetal's gap on the k-mesh. They aren't statistical, and leave out the method's own error."}, "search": ["the learned potential PET-MAD, with D3's dispersion, relaxed 48 placings of 3 pairs of endings, and has a work of separation of 1.75 J/m² for this one", "BiFeO₃ ends, before relaxing and in one cell of its face, in O, O at 0.4 Å, O at 1.3 Å, Bi₂Fe₂ at 1.7 Å (the cut goes through a plane of O₂, and leaves it partly filled, with O)", "BeTe ends, before relaxing and in one cell of its face, in BeTe, BeTe at 2.0 Å", "the potential has no spin, and was given Ga in place of Fe"], "other_endings": ["in the same DFT with BiFeO₃ ending in O₂, O at 0.9 Å, Bi₂Fe₂ at 1.3 Å, O at 1.7 Å (the cut goes through a plane of O₃, and leaves it partly filled, with O₂), which ranks 0.04 J/m² behind: valence offset +2.41 eV, conduction offset +1.41 eV, dipole +0.60 eV and work of separation 1.56 J/m², with a bare ionisation energy of 7.19 eV for BiFeO₃ and Be–O nearest across (its joined cell's furthest atom, of O, moved 2.67 Å; less sure, for a rearranged joined cell)", "in the same DFT with BiFeO₃ ending in O, O at 0.4 Å, O at 1.1 Å, Bi₂Fe₂ at 1.5 Å (the cut goes through a plane of O₃, and leaves it partly filled, with O), which ranks 0.14 J/m² behind: valence offset +2.43 eV, conduction offset +1.43 eV, dipole +0.49 eV and work of separation 1.53 J/m², with a bare ionisation energy of 7.32 eV for BiFeO₃ and Be–O nearest across (its joined cell's furthest atom, of Bi, moved 0.57 Å)", "another pair of endings ties with the first, in this ranking or in the potential's alone, so its values could have come first"], "bonding": "shortest distance across 1.52 Å (Be–O, the film's atom first); contacts within 1.17 times their covalent radii and 0.7 Å of both atoms' shortest: Be–O 4.5 per nm² at 1.52 Å, Te–Bi 4.5 per nm² at 2.99–3.08 Å", "magnetism": ["bulk BiFeO₃ is antiferromagnetic, with 4.0 µB on Fe, which came lowest from 6 collinear starts in VASP's r²SCAN before it was relaxed, by 89 meV for each magnetic atom; longer and non-collinear orders weren't tried, and the real crystal's may differ", "in our DFT code's spheres, which differ from VASP's, its magnetic atoms nearest the interface have 3.6 µB on Fe, against 3.5 to 3.6 µB on Fe at the bare face; inside the slab they have 3.6 to 3.7 µB on Fe", "BiFeO₃'s cells are counted as magnetic ones, and its slab's moments needn't cancel", "BiFeO₃'s edges leave out spin–orbit coupling", "with spins started as in the bulk, the joined cell has 0.0 µB, and its parts 0.0"], "moments_of_the_structures_atoms_bohr_magnetons": [0.14, -0.21, -0.03, 0.0, -0.0, 3.6, -3.48, 0.12, 0.01, 0.09, -0.07, -0.08, -0.06, 0.0, 0.0, 3.72, -3.72, 0.06, 0.08, 0.07, -0.09, -0.07, -0.06, 0.0, 0.0, 3.72, -3.74, 0.07, 0.06, 0.07, -0.06, -0.07, -0.06, -0.0, 0.0, 3.74, -3.74, 0.06, 0.06, 0.07, -0.05, -0.06, -0.05, -0.0, 0.0, 3.72, -3.65, 0.07, 0.05, 0.07, -0.08, -0.08, -0.03, 0.0, 0.0, 3.72, -3.73, 0.03, 0.1, 0.02, -0.11, -0.04, 0.0, 0.0, 0.0, 3.63, -3.59, 0.02, 0.15, -0.14, 0.0, 0.0, 0.0, 0.0, 0.0, 0.0, 0.0, 0.0, 0.0, 0.0, 0.0, 0.0, 0.0, 0.0, 0.0, 0.0, 0.0, 0.0, 0.0, 0.0, 0.0, -0.0, -0.0, 0.0, 0.0, 0.0, -0.0, 0.0, 0.0, -0.0, -0.0, 0.0, 0.0, -0.0, -0.0, 0.0, -0.0, -0.0, -0.0, 0.0], "structure": {"cell_A": [[5.586, 0.0, 0.0], [0.056, 7.88, 0.0], [0.0, 0.0, 51.84]], "symbols": "O O O Bi Bi Fe Fe O O O O O O Bi Bi Fe Fe O O O O O O Bi Bi Fe Fe O O O O O O Bi Bi Fe Fe O O O O O O Bi Bi Fe Fe O O O O O O Bi Bi Fe Fe O O O O O O Bi Bi Fe Fe O O O Be Te Be Te Be Te Be Te Be Te Be Te Be Te Be Te Be Te Be Te Be Te Be Te Be Te Be Te Be Te Be Te Be Te Be Te Be Te Be Te", "substrate_atoms": 70, "positions_from_the_learned_potential_A": [[4.06, 2.03, 6.74], [4.91, 6.39, 6.57], [0.68, 3.94, 7.22], [2.9, 3.82, 7.69], [3.66, 0.0, 7.46], [0.04, 2.31, 7.89], [0.36, 5.73, 7.89], [0.05, 0.49, 8.23], [2.01, 5.81, 8.82], [4.42, 2.89, 9.22], [1.8, 2.57, 9.11], [4.82, 5.99, 9.43], [3.38, 0.29, 10.12], [5.58, 0.07, 10.56], [5.56, 4.09, 10.69], [3.05, 6.15, 10.45], [3.07, 2.18, 10.51], [3.35, 4.31, 11.02], [4.87, 2.12, 11.7], [1.76, 6.57, 11.81], [4.55, 6.59, 12.04], [2.11, 2.11, 12.19], [0.61, 4.24, 12.93], [2.86, 3.97, 13.31], [2.83, 0.03, 13.31], [0.33, 2.19, 13.31], [0.36, 6.13, 13.31], [0.58, 0.3, 13.7], [2.14, 6.05, 14.44], [4.52, 2.65, 14.58], [1.73, 2.65, 14.82], [4.93, 6.05, 14.97], [3.37, 0.3, 15.71], [0.04, 0.03, 16.09], [0.07, 3.97, 16.09], [3.15, 6.13, 16.09], [3.13, 2.19, 16.09], [3.4, 4.24, 16.48], [4.9, 2.11, 17.22], [1.76, 6.59, 17.36], [4.55, 6.59, 17.6], [2.11, 2.11, 17.75], [0.61, 4.24, 18.49], [2.86, 3.97, 18.87], [2.83, 0.03, 18.87], [0.33, 2.19, 18.87], [0.36, 6.13, 18.87], [0.58, 0.3, 19.25], [2.14, 6.05, 19.99], [4.52, 2.61, 20.1], [1.74, 2.58, 20.42], [4.81, 6.05, 20.35], [3.39, 0.28, 21.46], [0.05, 0.09, 21.59], [0.08, 4.06, 21.5], [3.24, 6.11, 21.64], [3.17, 2.22, 21.67], [3.42, 4.19, 21.96], [4.99, 2.14, 22.58], [2.26, 6.17, 23.46], [4.83, 6.32, 22.81], [2.34, 2.17, 23.51], [0.77, 4.15, 23.98], [3.03, 4.17, 24.4], [3.01, 0.19, 24.59], [0.42, 2.17, 24.16], [0.43, 6.14, 24.21], [0.78, 0.25, 24.12], [4.81, 2.21, 25.57], [4.86, 6.14, 25.64], [3.32, 0.21, 44.62], [4.45, 2.17, 45.27], [0.11, 2.18, 43.16], [1.52, 0.2, 43.07], [2.91, 0.21, 41.07], [4.34, 2.17, 41.1], [0.12, 2.18, 39.09], [1.52, 0.2, 39.09], [2.9, 0.21, 37.08], [4.32, 2.17, 37.08], [0.12, 2.18, 35.07], [1.52, 0.2, 35.07], [2.9, 0.21, 33.06], [4.32, 2.17, 33.06], [0.12, 2.19, 31.04], [1.51, 0.21, 31.08], [2.93, 0.22, 29.1], [4.33, 2.18, 29.05], [5.54, 2.22, 26.89], [1.51, 0.22, 27.17], [3.35, 4.15, 44.62], [4.48, 6.11, 45.27], [0.14, 6.12, 43.16], [1.55, 4.14, 43.07], [2.94, 4.15, 41.07], [4.36, 6.11, 41.1], [0.15, 6.12, 39.09], [1.55, 4.14, 39.09], [2.93, 4.15, 37.08], [4.35, 6.11, 37.08], [0.15, 6.12, 35.07], [1.55, 4.14, 35.07], [2.93, 4.15, 33.06], [4.35, 6.11, 33.06], [0.15, 6.12, 31.05], [1.54, 4.15, 31.08], [2.94, 4.15, 29.07], [4.35, 6.12, 29.07], [5.59, 6.1, 26.94], [1.55, 4.15, 27.12]], "relaxed_positions_A": [[4.06, 2.03, 6.74], [4.91, 6.39, 6.57], [0.68, 3.94, 7.22], [2.9, 3.82, 7.69], [3.66, 0.0, 7.46], [0.04, 2.31, 7.89], [0.36, 5.73, 7.89], [0.05, 0.49, 8.23], [2.01, 5.81, 8.82], [4.42, 2.89, 9.22], [1.8, 2.57, 9.11], [4.82, 5.99, 9.43], [3.38, 0.29, 10.12], [5.58, 0.07, 10.56], [5.56, 4.09, 10.69], [3.05, 6.15, 10.45], [3.07, 2.18, 10.51], [3.35, 4.31, 11.02], [4.87, 2.12, 11.7], [1.76, 6.57, 11.81], [4.55, 6.59, 12.04], [2.11, 2.11, 12.19], [0.61, 4.24, 12.93], [2.86, 3.97, 13.31], [2.83, 0.03, 13.31], [0.33, 2.19, 13.31], [0.36, 6.13, 13.31], [0.58, 0.3, 13.7], [2.14, 6.05, 14.44], [4.52, 2.65, 14.58], [1.73, 2.65, 14.82], [4.93, 6.05, 14.97], [3.37, 0.3, 15.71], [0.04, 0.03, 16.09], [0.07, 3.97, 16.09], [3.15, 6.13, 16.09], [3.13, 2.19, 16.09], [3.4, 4.24, 16.48], [4.9, 2.11, 17.22], [1.76, 6.59, 17.36], [4.55, 6.59, 17.6], [2.11, 2.11, 17.75], [0.61, 4.24, 18.49], [2.86, 3.97, 18.87], [2.83, 0.03, 18.87], [0.33, 2.19, 18.87], [0.36, 6.13, 18.87], [0.58, 0.3, 19.25], [2.14, 6.05, 19.99], [4.49, 2.63, 20.09], [1.74, 2.61, 20.42], [4.8, 6.0, 20.33], [3.42, 0.27, 21.42], [0.06, 0.12, 21.64], [0.07, 4.08, 21.54], [3.23, 6.11, 21.66], [3.15, 2.23, 21.68], [3.44, 4.2, 21.99], [5.04, 2.12, 22.57], [2.34, 6.18, 23.5], [4.91, 6.3, 22.8], [2.39, 2.16, 23.54], [0.78, 4.15, 23.96], [3.05, 4.17, 24.43], [3.05, 0.19, 24.62], [0.44, 2.18, 24.19], [0.45, 6.14, 24.25], [0.78, 0.24, 24.09], [4.75, 2.2, 25.57], [4.77, 6.15, 25.64], [3.32, 0.21, 44.64], [4.45, 2.17, 45.29], [0.11, 2.18, 43.19], [1.52, 0.21, 43.09], [2.92, 0.21, 41.09], [4.34, 2.18, 41.12], [0.12, 2.18, 39.12], [1.52, 0.21, 39.11], [2.9, 0.21, 37.1], [4.33, 2.18, 37.1], [0.12, 2.18, 35.09], [1.52, 0.21, 35.09], [2.9, 0.21, 33.08], [4.33, 2.18, 33.08], [0.12, 2.19, 31.07], [1.51, 0.21, 31.09], [2.91, 0.22, 29.12], [4.32, 2.18, 29.07], [5.5, 2.22, 26.89], [1.48, 0.22, 27.16], [3.35, 4.15, 44.64], [4.48, 6.11, 45.29], [0.14, 6.12, 43.19], [1.55, 4.15, 43.09], [2.94, 4.15, 41.09], [4.36, 6.12, 41.12], [0.15, 6.12, 39.12], [1.55, 4.15, 39.11], [2.93, 4.15, 37.1], [4.35, 6.12, 37.1], [0.15, 6.12, 35.09], [1.55, 4.15, 35.09], [2.93, 4.15, 33.08], [4.35, 6.12, 33.08], [0.15, 6.12, 31.08], [1.54, 4.15, 31.09], [2.92, 4.15, 29.09], [4.34, 6.12, 29.09], [5.54, 6.11, 26.94], [1.52, 4.15, 27.11]], "largest_force_eV_per_A": 0.071}, "notes_on_the_results": {"warnings": ["BiFeO₃'s bare levels, and so the dipole, are those of its partly filled plane, and may be far from a real surface's. So may the line-up, where the crystals hardly bond."]}, "run_times": ["structure search with the learned potential PET-MAD and D3 (110 atoms): 586 s on 16 vCPUs (AMD EPYC).", "r²SCAN+rVV10 potentials and edges of a bulk crystal in our DFT code, 2 runs (2 to 10 atoms): 4 to 40 s each on 16 vCPUs (AMD EPYC).", "HSE06 band edges of a bulk crystal in our DFT code, 2 runs (2 to 10 atoms): 6 to 28 s each on 16 vCPUs (AMD EPYC, Intel Xeon).", "r²SCAN+rVV10 relaxation of a slab in our DFT code, 7 runs (40 to 110 atoms): 47 to 1,066 s each on 16 vCPUs (AMD EPYC, Intel Xeon).", "r²SCAN+rVV10 single point of a slab in our DFT code, 7 runs (40 to 110 atoms): 21 to 491 s each on 16 vCPUs (AMD EPYC, Intel Xeon)."]}